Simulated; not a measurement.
{"material": "I4₁/amd Mo₂N(001) on P4/nmm PrOBr(001)", "family": "metals on semiconductors and insulators", "design": {"substrate": "PrOBr", "film": "Mo2N", "fit": 1}, "method": "One abrupt interface between two stoichiometric slabs in vacuum, at 0 K, with the film strained to the substrate. Indices are on the axes of each space group's standard setting. Each crystal was relaxed beforehand in r²SCAN+rVV10 in VASP. The learned potential PET-MAD ranked its faces and endings, and with D3 chose the arrangement, and but for magnetic metals and some other magnets set the film's thinning and inner displacements and each slab's far face, which DFT holds as they are. r²SCAN+rVV10 in our DFT code (PAW, 480 eV, dipole correction) relaxed up to 6 Å on each side of the interface, and the same atoms of each slab alone, for up to three pairs of endings. The values are those of the pair with the highest work of separation less the cost of its two cuts, which is the potential's less what the bare slabs gain in DFT. Band edges are those of the unstrained bulk crystals in HSE06, plus any spin–orbit shift from r²SCAN in VASP, lined up by the atoms' potentials in each slab's middle, and followed to the interface along any field there.", "check_against_measurements": {"summary": "The barriers were compared with published measurements on 249 pairs, whatever face was measured and with a pair's two barriers related by its measured gap, and were 0.45 eV off for electrons and 0.53 for holes (root mean square), with the largest misses on wide gaps. Their differences between two substrates under one metal beat predicting none, though for electrons only narrowly without the gaps of over 5 eV, but those between two metals on one substrate didn't: they were 0.44 eV off against 0.38, though 70% of those measured at 0.2 eV or more had the right sign. The works were compared with those of 62 pairs, mostly from liquid drops on ceramics or glass and then raised by 28% (the median by which the solid metals' calculated surface energies exceed their liquids' measured surface tensions), and were 0.76 J/m² too high on average, most of all on nitrides, SiC and diamond, and their differences were worse than predicting none (1.04 against 0.54 J/m²). The dipole is unchecked. Where two metals' barriers were calculated to differ by 0.65 eV or more, the measured difference was typically a third of that, so a ranking of metals is the calculation's, and may not hold in real contacts. The 25 electron barriers that were calculated at 0.6 eV or less, with 1.5 eV or more for holes, were 0.5 eV too low on average. About a fifth of the library was added after this comparison: most of its magnets, ordered alloys and semimetals, every crystal of over 24 atoms, and those with Pr, Nd or a noble gas. Eleven electron barriers with those metals, seven of them Cr's, were then 0.77 eV off, or 0.43 without Cr on BN, which was 2.2 eV too low. Three more were stopped unfinished.", "properties": {"electron barrier": {"bar": "missed, with an error in a change of substrate of 0.63 eV, against a bar of 0.40 and 1.31 for predicting no change", "least_change_taken_as_resolved": "0.65 eV"}, "hole barrier": {"bar": "missed, with an error in a change of substrate of 0.80 eV, against a bar of 0.40 and 1.71 for predicting no change", "least_change_taken_as_resolved": "0.8 eV"}}, "failed": {"a barrier's change between two metals on one substrate": "an error of 0.44 eV, against a bar of 0.40 and 0.38 for predicting no change", "work of separation": "an error in a change of 1.04 J/m², against a bar of 0.45 and 0.54 for predicting no change"}}, "known_limit": "Against measurements of liquid metals on crystals with a gap, this method's works of separation did worse than predicting no change. They are those of ideal, clean faces, and can be many times the measured ones, above all on diamond, SiC and nitrides.", "warnings": ["The 4f electrons of Pr are held in the core, as for a trivalent atom, by pslibrary's PAW files with an added f projector that was set by agreement with VASP.", "In real PrOBr, 4f levels can lie inside this gap, which may then be narrower by over 1 eV, with a higher valence edge, and neither code has them.", "Nothing tests how far the two crystals would react in time, or whether this interface could be grown. Other faces, endings or oxygen contents can give very different values."], "substrate": {"formula": "PrOBr", "space_group": "P4/nmm", "lattice_lengths_A": [4.102, 4.102, 7.367], "face": "(001)", "cells_in_the_ending": 1, "outer_planes_before_relaxing": "Br, Pr at 1.5 Å, O₂ at 2.7 Å", "on_the_relaxed_bare_face": "each element's outermost atom lies at a depth of 0.0 Å for Br, 1.6 Å for Pr and 2.8 Å for O", "hse06_gap_eV": 5.38, "r2scan_rvv10_gap_without_spin_orbit_coupling_eV": 4.8, "spin_orbit_coupling_included": true, "bare_ionisation_energy_eV": 7.68, "bare_electron_affinity_eV": 2.3}, "film": {"formula": "Mo2N", "space_group": "I4_1/amd", "lattice_lengths_A": [4.255, 4.255, 7.913], "face": "(001)", "cells_in_the_ending": 1, "outer_planes_before_relaxing": "Mo₂N, Mo₂N at 2.1 Å", "on_the_relaxed_bare_face": "each element's outermost atom lies at a depth of 0.0 Å for N and 0.4 Å for Mo", "note": "The lattice lengths are the unstrained crystal's, and the bare levels the strained film's.", "bare_work_function_eV": 3.79}, "fit": "1 cell of Mo₂N(001) on 1 of PrOBr(001), with [010] along [100], in 16.8 Å² and 36 atoms; the film is strained by −3.6% and −3.6% in the plane and +6.3% along its normal", "values": {"electron_barrier_eV": 1.09, "hole_barrier_eV": 4.29, "work_of_separation_J_per_m2": 0.58, "shortest_distance_across_A": 2.82, "interface_dipole_eV": 0.4}, "standard_errors": {}, "definitions": {"electron_barrier_eV": "The substrate's conduction edge less the Fermi level.", "hole_barrier_eV": "The Fermi level less the substrate's valence edge.", "work_of_separation_J_per_m2": "The energy to part the interface into two relaxed slabs, with the film still strained.", "shortest_distance_across_A": "The shortest distance between an atom of the substrate and one of the film.", "interface_dipole_eV": "How far joining raises the film's levels against the substrate's, from where a common vacuum level puts them."}, "search": ["the learned potential PET-MAD, with D3's dispersion, relaxed 32 placings, and has a work of separation of 0.81 J/m² for this one", "PrOBr ends, before relaxing and in one cell of its face, in Br, Pr at 1.5 Å, O₂ at 2.7 Å", "Mo₂N ends, before relaxing and in one cell of its face, in Mo₂N, Mo₂N at 2.1 Å", "the potential has no spin, and was given La in place of Pr"], "other_endings": [], "bonding": "shortest distance across 2.82 Å (Mo–Br, the film's atom first); contacts within 1.17 times their covalent radii and 0.7 Å of both atoms' shortest: Mo–Br 5.9 per nm² at 2.82 Å", "structure": {"cell_A": [[4.102, 0.0, 0.0], [0.0, 4.102, 0.0], [0.0, 0.0, 48.0]], "symbols": "Br Pr O O Pr Br Br Pr O O Pr Br Br Pr O O Pr Br Mo N Mo Mo N Mo Mo N Mo Mo N Mo Mo N Mo Mo N Mo", "substrate_atoms": 18, "positions_from_the_learned_potential_A": [[2.05, 0.0, 7.17], [0.0, 2.05, 8.77], [0.01, 0.0, 9.98], [2.06, 2.05, 9.98], [2.05, 0.0, 11.2], [0.0, 2.05, 12.71], [2.05, 0.0, 14.72], [0.0, 2.05, 16.21], [0.0, 0.0, 17.4], [2.05, 2.05, 17.4], [2.05, 0.0, 18.59], [0.0, 2.05, 20.08], [2.05, 0.0, 22.09], [0.0, 2.05, 23.52], [0.0, 4.1, 24.79], [2.05, 2.05, 24.79], [2.06, 4.1, 25.95], [0.0, 2.05, 27.55], [3.59, 0.01, 40.47], [3.6, 2.05, 40.83], [1.55, 2.06, 40.47], [1.54, 0.0, 38.7], [3.59, 0.0, 38.43], [3.59, 2.06, 38.57], [1.54, 2.06, 36.35], [1.54, 0.01, 36.56], [3.59, 0.01, 36.29], [3.6, 2.05, 34.49], [1.54, 2.06, 34.23], [1.55, 0.01, 34.43], [3.56, 0.01, 32.19], [3.59, 2.06, 32.37], [1.55, 2.06, 32.08], [1.5, 0.01, 30.32], [3.5, 0.01, 30.01], [3.71, 2.06, 30.29]], "relaxed_positions_A": [[2.05, 0.0, 7.17], [0.0, 2.05, 8.77], [0.01, 0.0, 9.98], [2.06, 2.05, 9.98], [2.05, 0.0, 11.2], [0.0, 2.05, 12.71], [2.05, 0.0, 14.72], [0.0, 2.05, 16.21], [0.0, 0.0, 17.4], [2.05, 2.05, 17.4], [2.05, 0.0, 18.59], [0.0, 2.05, 20.08], [2.05, 0.0, 22.09], [-0.03, 2.05, 23.59], [-0.04, 4.1, 24.78], [2.01, 2.05, 24.77], [2.01, 4.1, 25.96], [-0.07, 2.05, 27.48], [3.86, -0.0, 40.5], [3.86, 2.04, 40.87], [1.81, 2.05, 40.5], [1.81, -0.01, 38.73], [3.86, -0.01, 38.46], [3.86, 2.05, 38.6], [1.81, 2.05, 36.39], [1.81, -0.0, 36.59], [3.86, -0.0, 36.32], [3.87, 2.05, 34.55], [1.82, 2.05, 34.23], [1.81, 0.0, 34.46], [3.88, 0.0, 32.22], [3.87, 2.05, 32.42], [1.83, 2.06, 32.06], [1.82, 0.0, 30.39], [3.87, 0.0, 30.06], [3.89, 2.05, 30.3]], "largest_force_eV_per_A": 0.078}, "run_times": ["structure search with the learned potential PET-MAD and D3 (36 atoms): 79 s on 16 vCPUs (AMD EPYC).", "r²SCAN+rVV10 potentials and edges of a bulk crystal in our DFT code (6 atoms): 11 s on 16 vCPUs (AMD EPYC).", "HSE06 band edges of a bulk crystal in our DFT code (6 atoms): 23 s on 16 vCPUs (AMD EPYC).", "r²SCAN+rVV10 relaxation of a slab in our DFT code, 3 runs (18 to 36 atoms): 38 to 152 s each on 16 vCPUs (AMD EPYC, Intel Xeon).", "r²SCAN+rVV10 single point of a slab in our DFT code, 3 runs (18 to 36 atoms): 17 to 127 s each on 16 vCPUs (AMD EPYC, Intel Xeon)."]}